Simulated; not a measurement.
{"series": "Adsorption of EtSH on fluorinated crystalline oxides", "what_changes": "the oxide", "about": "These values are gathered from the members' own records, and the series may have further members that aren't given here. A pair of members is compared in the methods that have both. The methods disagree on it if two put it in opposite orders, each by more than any stated margin, and it's otherwise too close to tell if one is within that margin. Signs are counted likewise. A percentage is null where the mean size is within the margin. Agreement between methods doesn't show that they're right.", "quantities": [{"quantity": "adsorption energy, in eV", "methods_and_checks": ["Plane-wave PAW DFT, with one adsorbate in a periodic slab's cell. A learned potential proposed the poses, r²SCAN+rVV10 relaxed the best, and the other functionals took its lowest structure, which they relaxed again on metals and left as it was elsewhere, so another form may be lower in them. Each value is for the lowest structure found in which the adsorbate stays whole, counted from the clean slab and the free adsorbate, and is negative for binding. A member that reacted in every start, or in effect in its lowest structure, is missing. Reactions weren't searched for and no barrier was calculated, so a member with no remark on a lower product may be only metastable too. Members can also differ in their cell, as each one's coverage shows, and unlike surfaces in their slab's thickness and in how fully they're ended."], "members": [{"member": "fluorinated MgO(111), with 13.1 bridging F per nm²", "note": "1.1 per nm²; no bond to the surface; its class is unchecked against measurements", "r²SCAN+rVV10": -0.26, "rev-vdW-DF2": -0.22, "RPBE-D3": -0.33, "HSE06-D3": -0.38, "ωB97M-V": -0.27}, {"member": "fluorinated α-Al₂O₃(0001), with 15.3 bridging F per nm²", "note": "0.7 per nm²; no bond to the surface; its class is unchecked against measurements", "r²SCAN+rVV10": -0.28, "rev-vdW-DF2": -0.25, "RPBE-D3": -0.3, "HSE06-D3": -0.35, "ωB97M-V": -0.3}, {"member": "α-cristobalite SiO₂(101) with 4.9 F per nm²", "note": "0.6 per nm²; no bond to the surface; its class is unchecked against measurements", "r²SCAN+rVV10": -0.38, "rev-vdW-DF2": -0.32, "RPBE-D3": -0.33, "HSE06-D3": -0.4, "ωB97M-V": -0.39}, {"member": "fluorinated anatase TiO₂(101), with 5.2 terminal F and 5.2 bridging F per nm²", "note": "0.9 per nm²; no bond to the surface; its class is unchecked against measurements; its own record has a doubt", "r²SCAN+rVV10": -0.36, "rev-vdW-DF2": -0.36, "RPBE-D3": -0.38, "HSE06-D3": -0.32}, {"member": "fluorinated wurtzite ZnO(10-10), with 11.9 F per nm²", "note": "0.7 per nm²; S bonded to the surface's Zn at 2.33 Å, with 1 Zn–O bond of the slab opened; counted from a metastable form of the clean slab; its class is unchecked against measurements", "r²SCAN+rVV10": -1.16, "rev-vdW-DF2": -1.09, "RPBE-D3": -1.07, "HSE06-D3": -1.1, "ωB97M-V": -1.1}, {"member": "fluorinated β-Ga₂O₃(010), with 2.9 terminal F and 8.7 bridging F per nm²", "note": "0.7 per nm²; S bonded to the surface's Ga at 2.36 Å, hydrogen-bonded, with 1 Ga–F bond of the slab opened; counted from a metastable form of the clean slab; its class is unchecked against measurements", "r²SCAN+rVV10": -1.71, "rev-vdW-DF2": -1.53, "RPBE-D3": -1.4, "HSE06-D3": -1.69, "ωB97M-V": -1.6}, {"member": "fluorinated rutile GeO₂(110), with 5.6 terminal F and 5.6 bridging F per nm²", "note": "0.9 per nm²; no bond to the surface; on a denser k-mesh than usual; this state may have a partly filled band, so its energy may depend more than usual on the coverage; its class is unchecked against measurements; its own record has a doubt", "r²SCAN+rVV10": -0.5, "rev-vdW-DF2": -0.56, "RPBE-D3": -0.53}, {"member": "fluorinated bixbyite Y₂O₃(111), with 3.1 bridging F per nm²", "note": "0.5 per nm²; S bonded to the surface's Y at 3.05 Å; the search also met a lower product of a reaction, at -1.91 eV in r²SCAN+rVV10; its class is unchecked against measurements", "r²SCAN+rVV10": -1.01, "rev-vdW-DF2": -0.9, "RPBE-D3": -0.83, "HSE06-D3": -1.16, "ωB97M-V": -1.01}, {"member": "fluorinated monoclinic ZrO₂(-111), with 18.0 F per nm²", "note": "0.8 per nm²; S bonded to the surface's Zr at 2.93 Å, with 1 Zr–F bond of the slab opened; counted from a metastable form of the clean slab; its class is unchecked against measurements", "r²SCAN+rVV10": -0.93, "rev-vdW-DF2": -0.79, "RPBE-D3": -0.67, "HSE06-D3": -1.05, "ωB97M-V": -0.93}, {"member": "fluorinated bixbyite In₂O₃(111), with 3.4 bridging F per nm²", "note": "0.6 per nm²; S bonded to the surface's In at 2.69 Å, hydrogen-bonded; its class is unchecked against measurements", "r²SCAN+rVV10": -1.18, "rev-vdW-DF2": -1.04, "RPBE-D3": -0.98, "HSE06-D3": -1.25, "ωB97M-V": -1.11}, {"member": "fluorinated hexagonal La₂O₃(0001), with 15.0 F per nm²", "note": "0.8 per nm²; S bonded to the surface's La at 3.11 Å; counted from a metastable form of the clean slab; its class is unchecked against measurements", "r²SCAN+rVV10": -0.72, "rev-vdW-DF2": -0.64, "RPBE-D3": -0.62, "HSE06-D3": -0.8, "ωB97M-V": -0.71}, {"member": "fluorinated monoclinic HfO₂(-111), with 18.3 F per nm²", "note": "0.8 per nm²; S bonded to the surface's Hf at 2.91 Å, with 1 Hf–F bond of the slab opened; counted from a metastable form of the clean slab; its class is unchecked against measurements", "r²SCAN+rVV10": -0.95, "rev-vdW-DF2": -0.77, "RPBE-D3": -0.64, "HSE06-D3": -1.03, "ωB97M-V": -0.93}], "agreement": {"margin": 0.05, "all methods": {"on_each_member's_sign": {"agree": 12, "disagree": 0}, "on_each_pair's_order": {"agree": 54, "disagree": 3, "too_close_to_tell": 9}}, "rev-vdW-DF2 against r²SCAN+rVV10": {"on_each_member's_sign": {"agree": 12, "disagree": 0}, "on_each_pair's_order": {"agree": 62, "disagree": 0, "too_close_to_tell": 4}, "mean_difference": 0.0808, "mean_absolute_difference_as_percent_of_the_mean_size": 11.5, "mean_absolute_difference_in_changes_between_members_as_percent_of_their_mean_size": 16.6}, "RPBE-D3 against r²SCAN+rVV10": {"on_each_member's_sign": {"agree": 12, "disagree": 0}, "on_each_pair's_order": {"agree": 57, "disagree": 0, "too_close_to_tell": 9}, "mean_difference": 0.113, "mean_absolute_difference_as_percent_of_the_mean_size": 17.4, "mean_absolute_difference_in_changes_between_members_as_percent_of_their_mean_size": 31.1}, "HSE06-D3 against r²SCAN+rVV10": {"on_each_member's_sign": {"agree": 11, "disagree": 0}, "on_each_pair's_order": {"agree": 45, "disagree": 2, "too_close_to_tell": 8}, "mean_difference": -0.0536, "mean_absolute_difference_as_percent_of_the_mean_size": 9.3, "mean_absolute_difference_in_changes_between_members_as_percent_of_their_mean_size": 15.2}, "ωB97M-V against r²SCAN+rVV10": {"on_each_member's_sign": {"agree": 10, "disagree": 0}, "on_each_pair's_order": {"agree": 42, "disagree": 0, "too_close_to_tell": 3}, "mean_difference": 0.023, "mean_absolute_difference_as_percent_of_the_mean_size": 3.6, "mean_absolute_difference_in_changes_between_members_as_percent_of_their_mean_size": 8.9}}}]}